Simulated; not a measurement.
{"material": "I4/mcm Fe₂B(101) on P4₂/mnm PbO₂(100)", "family": "metals on semiconductors and insulators", "design": {"substrate": "PbO2", "film": "Fe2B", "fit": 1}, "method": "Our DFT code. r²SCAN+rVV10 with PAW at 480 eV and a dipole correction, on two stoichiometric slabs that meet at one interface, in vacuum. A metal's slab is about 12 Å thick, and another's about 18 to 22 Å, or less in the densest crystals. The learned potential PET-MAD, with D3, thins the strained film, relaxes each slab's far face, and searches the placings of a few stored endings. It moves a magnetic metal, and some other magnets, only as a whole, and those thin as a usual metal does. For up to three pairs of endings, DFT then relaxes up to 6 Å on each side of the interface, with the rest of the film rigid, and the same atoms of each slab alone. The values are those of the pair with the highest work of separation less the cost of its two cuts, which is the potential's less what the bare slabs gain in DFT. Band edges are the unstrained bulk crystals' in HSE06, plus spin–orbit shifts from r²SCAN in VASP where an element is as heavy as Cu (in a magnet, only with Se, Br, Te or I). They are lined up by the atoms' potentials in each slab's middle, and followed to the interface along any field there. Where a metal's carriers enter r²SCAN's own bands, they are read just behind the relaxed atoms. The crystals were relaxed once beforehand in VASP's r²SCAN+rVV10, and PET-MAD ranked their faces.", "check_against_measurements": {"summary": "The barriers were compared with published measurements on 249 pairs, whatever face was measured and with a pair's two barriers related by its measured gap, and were 0.45 eV off for electrons and 0.53 for holes (root mean square), with the largest misses on wide gaps. Their differences between two substrates under one metal beat predicting none, though for electrons only narrowly without the gaps of over 5 eV, but those between two metals on one substrate didn't: they were 0.44 eV off against 0.38, though 70% of those measured at 0.2 eV or more had the right sign. The works were compared with those of 62 pairs, mostly from liquid drops on ceramics or glass and then raised by 28% (the median by which the solid metals' calculated surface energies exceed their liquids' measured surface tensions), and were 0.76 J/m² too high on average, most of all on nitrides, SiC and diamond, and their differences were worse than predicting none (1.04 against 0.54 J/m²). The dipole is unchecked. Where two metals' barriers were calculated to differ by 0.65 eV or more, the measured difference was typically a third of that, so a ranking of metals is the calculation's, and may not hold in real contacts. The 25 electron barriers that were calculated at 0.6 eV or less, with 1.5 eV or more for holes, were 0.5 eV too low on average. About a fifth of the library was added after this comparison: most of its magnets, ordered alloys and semimetals, every crystal of over 24 atoms, and those with Pr, Nd or a noble gas. Eleven electron barriers with those metals, seven of them Cr's, were then 0.77 eV off, or 0.43 without Cr on BN, which was 2.2 eV too low. Three more were stopped unfinished.", "properties": {"electron barrier": {"bar": "missed, with an error in a change of substrate of 0.63 eV, against a bar of 0.40 and 1.31 for predicting no change", "least_change_taken_as_resolved": "0.65 eV"}, "hole barrier": {"bar": "missed, with an error in a change of substrate of 0.80 eV, against a bar of 0.40 and 1.71 for predicting no change", "least_change_taken_as_resolved": "0.8 eV"}}, "failed": {"a barrier's change between two metals on one substrate": "an error of 0.44 eV, against a bar of 0.40 and 0.38 for predicting no change", "work of separation": "an error in a change of 1.04 J/m², against a bar of 0.45 and 0.54 for predicting no change"}}, "known_limit": "Against measurements of liquid metals on crystals with a gap, this method's works of separation did worse than predicting no change. They are those of ideal, clean faces, and can be many times the measured ones, above all on diamond, SiC and nitrides.", "no_result": "PbO₂ has no gap in HSE06 with spin–orbit coupling.", "run_times": ["structure search with the learned potential PET-MAD and D3 (96 atoms): 217 s on 16 vCPUs (AMD EPYC).", "r²SCAN+rVV10 potentials and edges of a bulk crystal in our DFT code (6 atoms): 19 s on 16 vCPUs (Intel Xeon).", "HSE06 band edges of a bulk crystal in our DFT code (6 atoms): 9 s on 16 vCPUs (AMD EPYC)."]}